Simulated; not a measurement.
{"formula": "SrGa3CmO7", "space_group": "Cmm2", "property": "orbital make-up of the electronic states", "method": {"name": "r²SCAN, with Löwdin's projections of the states", "program": "our DFT code", "known_error": "In our tests on 61 crystals, our DFT code and VASP agreed within 0.05 eV on a centre and 1 point on a share nine times in ten, but another choice of orbitals often changes a share by 10 to 60% of itself, and typically moves a centre by 0.1 eV, or by 0.3 for an early metal's d and 0.7 for a metal's p."}, "notes": ["Our DFT code projects the states on free atoms' orbitals, made orthogonal by Löwdin's method, and our own script averages over energy, so counts and shares are approximate.", "A shell's centre is the mean energy of the middle 80% of its filled states, over all its element's atoms, and its marks are the means around their 10% and 90% points. Its count includes its share of the bonds, so a formally empty shell has one too.", "What a shell has below the lowest energy that is counted, as in the 2s bands of N, O and F, is left out, so its count can be short.", "Energies are from the valence-band top, and states are counted down to −12 eV, or −17 for Ga 4s. A shell may have gaps between its marks, so its centre is a mean and needn't be a level. Weight in a distant band can pull a mark far out, and the centre too.", "In reality the 5f states of Cm are much changed by spin–orbit coupling and by correlation, which are left out, so their figures are only a rough guide.", "The shares of the highest filled and the lowest empty state are means over any states that are degenerate with them. Those within 0.3 eV can differ, since a flatter band nearby can outweigh that state.", "The empty d shell of Sr is projected on for the shares, and not for the counts.", "The d shells of Sr and Cm are wide enough to take in part of the neighbours' states, so their weight in the filled states can be too high.", "The remaining notes are on the crystal's structure and ground state.", "Nearly all the compounds of Cm from which the hull is built are copies of like elements' compounds, so a missing competing phase is likelier than usual.", "The gap in r²SCAN is typically 20 to 30% too narrow, by our tests.", "With spin–orbit coupling a gap in r²SCAN is usually too narrow, so it needn't be nearer the real one than the gap without.", "r²SCAN can choose the wrong magnetic order, or give one to a crystal that really has none."], "caution": "Some of these results are doubtful; see the notes after them.", "structure": {"cell": {"a": 11.242, "b": 11.367, "c": 5.29}, "sites": [["Sr", "4e", 0, 0.1617, 0], ["Ga", "4c", 0.25, 0.25, 0.4941], ["Ga", "4d", 0.1472, 0, 0.5258], ["Ga", "4e", 0, 0.3581, 0.4565], ["Cm", "4d", 0.3387, 0, 0.9785], ["O", "2a", 0, 0, 0.6693], ["O", "2b", 0, 0.5, 0.2851], ["O", "4d", 0.1533, 0, 0.1869], ["O", "4e", 0, 0.3713, 0.7971], ["O", "8f", 0.1267, 0.2915, 0.2877], ["O", "8f", 0.2195, 0.1231, 0.702]], "relaxed_in": "r²SCAN", "starting_structure": "a guess, made by putting other elements into another crystal's structure, with its cell estimated from like compounds, by learned potentials and a fit to DFT's volumes"}, "values": {"filled_shells": {"Ga 4s": {"electrons_per_atom": 0.5, "centre_eV": -5.44, "lower_mark_eV": -7.8, "upper_mark_eV": -3.8}, "Ga 4p": {"electrons_per_atom": 0.8, "centre_eV": -3.28, "lower_mark_eV": -4.7, "upper_mark_eV": -1.9}, "Cm 6d": {"electrons_per_atom": 1.1, "centre_eV": -2.63, "lower_mark_eV": -4.8, "upper_mark_eV": -1.1}, "Cm 5f": {"electrons_per_atom": 7.1, "centre_eV": -0.71, "lower_mark_eV": -1.8, "upper_mark_eV": -0.1}, "O 2p": {"electrons_per_atom": 5.0, "centre_eV": -2.21, "lower_mark_eV": -4.7, "upper_mark_eV": -0.8}}, "shares_within_0.3_eV_of_the_valence_band_top_percent": {"Cm 5f": 58, "O 2p": 38, "Cm 6d": 1, "Ga 4p": 1, "Sr 4d": 1, "the rest": 2}, "shares_within_0.3_eV_of_the_conduction_band_bottom_percent": {"Ga 4s": 17, "O 2p": 11, "Ga 4p": 2, "Sr 4d": 2, "Cm 6d": 2, "Cm 5f": 1, "the rest": 65}, "shares_of_the_highest_filled_state_percent": {"Cm 5f": 52, "O 2p": 44, "Sr 4d": 1, "Cm 6d": 1, "the rest": 2}, "shares_of_the_lowest_empty_state_percent": {"Ga 4s": 18, "O 2p": 8, "Sr 4d": 1, "Cm 6d": 1, "Cm 5f": 1, "the rest": 70}}, "ground_state": {"method": "r²SCAN", "program": "our DFT code", "energy_above_hull_meV_per_atom": 3, "magnetic_order": "antiferromagnetic"}, "notes_on_the_results": {"notes": ["The rest of the states lies in shells that aren't named, such as most elements' outer s, or in no orbital, as between the atoms. At the conduction-band bottom it is so large that the named shells are a poor description. Most metals' empty p shells aren't projected on, so their neighbours' counts and shares take in part of that weight."]}, "run_times": {"this_property": ["Our DFT code, r²SCAN single point with density of states, 2 runs (24 atoms, 80 k-points, 539-point k-mesh for the density of states, spin-polarised): 6.9 to 7.5 min each on 16 vCPUs (Intel Xeon).", "Of these, the runs added for the analysis of the shells (methods run: r²SCAN) used 1.8 vCPU-hours.", "Of these, the runs added for the analysis of the band edges (methods run: r²SCAN) used 2.0 vCPU-hours.", "A calculation may also rest on runs that weren't added for it."]}}